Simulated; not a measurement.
{"material": "amorphous Si₇₅Ta₁₆Ti₉ oxynitride with 39% N", "family": "silicate, aluminate and oxynitride glasses", "design": {"Al": 0, "Mg": 0, "Sr": 0, "La": 0, "Y": 0, "Sc": 0, "Ta": 16, "Ti": 9, "nitrogen": 39}, "nominal_atomic_percent": {"Si": 27.37, "Ta": 5.84, "Ti": 3.28, "O": 38.74, "N": 24.77}, "method": "One small cell of this glass, which a learned potential quenched from the melt. r²SCAN in the DFT code relaxed the atoms without spin, in a cell whose volume the potential had set, and HSE06 was run on the result. A gap lies between a cell's highest filled and lowest empty levels at Γ, so tail and defect states count. The formation energy is from the elements' crystals and O₂ and N₂ molecules, with no correction. The quench is many orders of magnitude faster than any real melt's, and the glass has no hydrogen or pores, so a deposited film may be denser or lighter. This composition may crystallise, unmix or lose nitrogen when it is really melted.", "check_against_measurements": "None of these values has been checked against measurements.", "atoms_in_the_cell": {"N": 20, "O": 30, "Si": 22, "Ta": 4, "Ti": 3}, "shows_crystalline_order": false, "formation_energy_ev_per_atom": -2.061, "r2scan_gap_ev": 2.129, "hse06_gap_ev": 3.093, "relaxation": {"converged": true, "steps": 10, "energy_change_ev": -0.338, "largest_force_left_ev_per_angstrom": 0.056}, "structure_from_the_learned_potential": {"cubic_cell_side_angstrom": 10.187, "positions_angstrom": {"N": [[9.109, 7.395, 5.858], [2.753, 4.687, 10.06], [7.384, 4.73, 9.206], [8.922, 2.641, 9.96], [9.402, 9.965, 9.323], [5.007, 3.133, 5.189], [8.388, 0.887, 1.89], [3.011, 1.421, 4.152], [8.634, 7.368, 9.196], [9.75, 4.312, 2.433], [8.291, 6.14, 1.442], [0.199, 4.591, 9.221], [1.131, 8.913, 4.789], [6.215, 7.858, 5.005], [9.845, 9.827, 6.902], [6.703, 9.368, 7.352], [3.826, 8.748, 3.434], [6.913, 6.764, 7.136], [6.369, 10.075, 9.996], [7.451, 5.279, 4.43]], "O": [[6.036, 7.228, 9.631], [6.221, 8.85, 2.402], [6.859, 1.843, 8.427], [3.095, 1.806, 9.883], [8.897, 3.191, 7.4], [4.772, 3.605, 0.71], [4.211, 7.78, 7.037], [7.556, 2.595, 4.509], [1.286, 3.754, 4.481], [1.78, 6.788, 6.057], [9.053, 9.909, 4.088], [0.897, 0.036, 2.315], [0.764, 1.878, 8.264], [5.468, 0.246, 4.666], [3.778, 9.388, 0.194], [2.374, 5.026, 2.639], [0.693, 6.724, 0.417], [2.641, 2.809, 6.406], [9.283, 8.551, 1.636], [2.267, 6.583, 8.466], [5.444, 1.899, 2.784], [0.474, 6.3, 3.927], [1.931, 9.893, 8.606], [3.804, 5.259, 6.556], [6.641, 4.006, 6.761], [4.441, 0.458, 8.131], [0.618, 1.386, 5.191], [4.435, 6.81, 1.371], [4.407, 3.372, 8.172], [7.291, 3.861, 2.077]], "Si": [[0.52, 7.324, 5.195], [10.157, 10.087, 5.289], [9.467, 9.905, 2.494], [1.436, 5.679, 9.538], [9.298, 7.269, 0.636], [8.22, 5.068, 2.804], [7.231, 6.39, 8.819], [4.723, 1.67, 4.242], [3.035, 6.616, 7.032], [4.031, 3.646, 6.582], [3.277, 0.296, 9.268], [7.407, 3.45, 8.067], [6.041, 0.351, 8.367], [7.555, 6.741, 5.45], [9.96, 3.075, 8.628], [6.667, 3.807, 5.162], [1.877, 2.379, 5.043], [3.722, 3.297, 9.641], [5.46, 8.938, 3.887], [0.883, 4.831, 3.338], [0.444, 0.271, 8.267], [5.803, 8.04, 6.69]], "Ta": [[3.792, 5.104, 1.432], [5.399, 8.509, 0.701], [2.328, 9.804, 3.547], [8.138, 0.848, 10.136]], "Ti": [[8.551, 8.531, 7.598], [8.931, 4.452, 0.432], [7.248, 2.165, 2.771]]}}, "structure_relaxed_by_dft": {"cubic_cell_side_angstrom": 10.187, "positions_angstrom": {"N": [[9.109, 7.389, 5.848], [2.737, 4.684, 10.089], [7.427, 4.756, 9.208], [8.974, 2.701, 9.914], [9.387, 10.04, 9.355], [5.042, 3.138, 5.21], [8.448, 0.916, 1.874], [3.091, 1.444, 4.142], [8.609, 7.387, 9.217], [9.711, 4.286, 2.382], [8.207, 6.15, 1.434], [0.264, 4.581, 9.071], [1.125, 8.831, 4.81], [6.188, 7.851, 5.009], [9.797, 9.825, 6.904], [6.668, 9.387, 7.369], [3.794, 8.806, 3.415], [6.935, 6.818, 7.148], [6.372, 10.074, 10.022], [7.449, 5.29, 4.437]], "O": [[5.98, 7.25, 9.608], [6.189, 8.832, 2.402], [6.835, 1.89, 8.467], [3.057, 1.807, 9.903], [8.864, 3.169, 7.356], [4.764, 3.596, 0.702], [4.188, 7.8, 7.005], [7.596, 2.607, 4.59], [1.222, 3.682, 4.436], [1.754, 6.694, 6.089], [9.063, 9.928, 4.065], [0.948, 0.022, 2.296], [0.78, 1.875, 8.17], [5.499, 0.226, 4.685], [3.763, 9.395, 0.186], [2.356, 4.981, 2.632], [0.595, 6.595, 0.428], [2.636, 2.851, 6.379], [9.313, 8.531, 1.669], [2.306, 6.625, 8.5], [5.553, 1.886, 2.83], [0.44, 6.22, 3.94], [1.911, 9.886, 8.603], [3.829, 5.266, 6.585], [6.645, 4.087, 6.783], [4.431, 0.495, 8.148], [0.746, 1.25, 5.124], [4.4, 6.79, 1.369], [4.372, 3.353, 8.178], [7.211, 3.859, 2.164]], "Si": [[0.522, 7.249, 5.197], [10.152, 10.009, 5.284], [9.523, 9.921, 2.468], [1.439, 5.69, 9.508], [9.228, 7.269, 0.666], [8.192, 5.081, 2.764], [7.21, 6.407, 8.855], [4.786, 1.664, 4.262], [3.039, 6.617, 7.041], [4.037, 3.655, 6.583], [3.252, 0.307, 9.266], [7.416, 3.487, 8.072], [6.033, 0.374, 8.393], [7.546, 6.749, 5.455], [9.971, 3.07, 8.537], [6.699, 3.838, 5.189], [1.917, 2.362, 5.01], [3.708, 3.281, 9.653], [5.434, 8.935, 3.891], [0.847, 4.773, 3.301], [0.421, 0.279, 8.254], [5.79, 8.063, 6.692]], "Ta": [[3.801, 5.081, 1.455], [5.399, 8.551, 0.692], [2.313, 9.837, 3.634], [8.144, 0.941, 10.156]], "Ti": [[8.515, 8.501, 7.605], [9.067, 4.494, 0.348], [7.339, 2.19, 2.85]]}}, "run_times": ["a learned potential's quench at 7 K/ps in LAMMPS, 4 melts to a run, 4 runs (400 to 403 atoms): 3,741 to 3,841 s each on 4 vCPUs (AMD EPYC).", "a learned potential's quench of 6 small cells in LAMMPS (77 atoms): 201 s on 4 vCPUs (AMD EPYC).", "r²SCAN relaxation, 6 runs (77 to 82 atoms): 40 to 64 s each on 16 vCPUs (Intel Xeon).", "r²SCAN single point, 6 runs (77 to 82 atoms): 7 to 13 s each on 16 vCPUs (AMD EPYC, Intel Xeon).", "HSE06 single point, 6 runs (77 to 82 atoms): 18 to 29 s each on 16 vCPUs (Intel Xeon)."]}